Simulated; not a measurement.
{"film": "amorphous Ga–Zn oxide (Ga:Zn = 1:1)", "defect": "one Cl in place of an O", "series": "Cl atoms in place of O in amorphous Ga–Zn oxide (Ga:Zn = 1:1), from site to site", "method": "Plane-wave PAW DFT in our DFT code, at the one k-point (¼, ¼, ¼) and at the film's own fixed lattice. r²SCAN found the structures, with the middle of a smooth cutoff at 330 eV in the searches and then at 540 eV. HSE06, DD-PBE0 and HISS are single points at those structures, at 510 eV. DD-PBE0 has 1/ε∞ = 0.306 of exact exchange, by the film's calculated ε∞, and HISS is a double range-separated hybrid. An even number of electrons was relaxed without spin, and then tested for a lower magnetic state in r²SCAN, but not in the hybrids. \"HSE06, relaxed\" is no single point, but has each structure converged again in HSE06. At each charge DFT relaxed starting structures about the site. Where a first round of those gave a form of the wanted sort, with an even number of electrons, a learned potential proposed more. The lowest form of that sort was taken, which needn't be the lowest in the cell. Where hops were searched, it then settled, step by step, into any lower minimum that it reaches with its charge kept, either over less than 0.2 eV or, if that minimum is no hop away, by a way no higher than its lowest hop. The film wasn't annealed about it. At +1 it's the ion Cl⁻ at the chosen O's site, or within 2.5 Å of it. At −1, r²SCAN searched for a form that traps two further electrons on metals, of which one lies within 4.2 Å of that site or of the ion. Where there is none, or the level (+1/−1) lies over the conduction edge, it's a shallow donor as far as this search shows, and any such trap is at most metastable. Its starts had the ion at or beside its site, so that form and level are for an ion that has had no time to diffuse away. Parting into a neutral vacancy and a distant ion is often lower, and is estimated apart, where both were calculated. That adds the vacancy's formation energy to that of the added ion that is its cell's lowest in r²SCAN, with no interaction or barrier. Charge 0 wasn't searched, since all three traps of one electron that we tested gave it to the band in a larger cell. A hop moves the defect by over 1.5 Å, or changes which anions are bonded to each other. It keeps its charge all the way, and in r²SCAN has a barrier back of at least 0.15 eV. Ways on which the charge leaves for a band weren't aimed at, and don't count. A move of under 2.5 Å counts only if the ion both loses a metal and gains one. Changing places with an O was hardly searched. A hop may only cross the void that it's in, and leaving that can take several times as much, so the lowest doesn't show how mobile it is. Its hops were aimed at places between the film's atoms. Most leave its own site vacant, though an O may move in. Those by way of a second vacancy, which may be far lower, weren't searched. A hop's barrier is r²SCAN's highest saddle over the start, with no zero-point energy or correction for images. Where it has several, those within 0.1 eV of that one were tested too, and some lower ones, as where its prefactor is large. Its rate adds the waiting time over any of them that lengthens the wait by a quarter or more in some method. An untested one may still be the slowest. A rate is along that one way, and counts no time in any minimum but the start. A hop's end may fall further. A single hop may be undone, so these aren't the activation energies of diffusion. Climbing-image nudged elastic bands (NEBs) ran towards the likeliest neighbouring minima. A saddle was sought at each hump, and any that converged was relaxed down both sides, until saddles, or NEBs with no hump, joined the two ends, or a few rounds had run. The lowest hops found are given, with each sort of end in turn. Rates are from harmonic transition-state theory with quantum modes and no thermal expansion, times Skodje and Truhlar's tunnelling factor for a parabolic barrier. A prefactor is one saddle's rate divided by exp(−barrier/kT), so it includes the zero-point energy, which the barrier leaves out. Every method's rate has r²SCAN's prefactor, in which any other mode within 15 cm⁻¹ of zero counts as 15. The modes are the whole cell's, at the lower cutoff. Structures and charges are r²SCAN's. A way that was still unjoined after a few rounds of NEBs was dropped, unless those put it under every joined hop, in which case more were run. In, Ga and Zn count as bonded to O, F or N within 2.65, 2.35 and 2.5 Å, and to Cl within 0.35 more. Two anions are bonded within 2.1 Å, or 2.3 with Cl. A metal's count of O leaves out an added O₂. Its bond to O is broken or made if it passes that length by 0.15 Å on both sides.", "film's_making": "The film is modelled by 8 cubic, periodic and stoichiometric cells of 162 atoms, with no surface and no hydrogen of their own. A learned potential cooled each from a melt, at 10 K/ps from 1,900 to 700 K, at no pressure. r²SCAN relaxed the cells to zero pressure, though a cube keeps a shear stress of about 1 GPa, and aged them: it put a vacancy (neutral, and +2) or a proton at each O, or a hydride beside each metal atom, relaxed, undid that and relaxed again, and kept any form that was over 0.04 eV lower with no O–O or metal–metal bond. A wider search can still find lower ones. A sputtered or ALD film isn't made so, and its structure may differ.", "known_errors": "At 14 sites of seven such defects in two compositions, r²SCAN's search was repeated with about twice the starts and paths. Two, of F and Cl in an O's place, found lower starts and hadn't ended. Of the others' 14 lowest barriers, eight stayed within 0.05 eV, and six fell, by 3 to 23%, so a lower hop is often missed. Converged again in cells four times as large, in r²SCAN at the lower cutoff, 13 barriers moved by 0.06 eV (root mean square; 4% of their mean), and one of them by about 20%. Another, which moves 26 atoms, didn't converge there. At the same structures, 94 r²SCAN barriers, none of them O₂'s, differed in VASP by 0.05 eV (root mean square; 4% of their mean), and the oxide ion's by 9%. Against the RPA at the same structures, 131 barriers of F, Cl, N₂ and the oxide ion differed by 8% in r²SCAN, 4% in HSE06, 5% in DD-PBE0 and 14% in HISS (root mean squares, over their mean of 1.3 eV). These defects' prefactors weren't tested, and nor was the harmonic approximation.", "lab_check": "We know of no measured barrier or rate that is surely this defect's, so these values are unchecked.", "cell": {"atoms": "Ga36 Zn36 O90", "side_Å": 12.65, "film's_density_g/cm³": 5.17}, "site": "cell 8, site 152 (Ga2Zn), an O that was chosen at random, apart from its cell's others", "charges": [{"charge": "+1", "start": {"it_is": "a chloride ion", "its_anions": [{"atom": "Cl", "its_metals_(and_how_many_O_each_has)": "Ga at 2.25 Å (3 O), Zn at 2.38 Å (3 O)", "Bader_charge_e": -0.63}]}, "search": "36 relaxations at neighbouring places, 28 NEBs and 21 saddles, some of which may be the same", "hops": [{"hop": "Cl moves to another place", "its_move_Å": 4.14, "its_metals": {"kept": "none", "lost": "GaZn", "gained": "Zn2"}, "from_its_site_at_the_start_and_the_end_Å": [1.5, 3.4], "an_O_ends_within_1_Å_of_where_it_was": false, "saddles_on_the_way": 6, "film's_change": {"furthest_move": "Cl by 4.14 Å", "move_over_0.5_Å": "1 Cl, 7 O, 3 Ga and 2 Zn", "bonds_broken": "4 Ga–O and 2 Zn–O", "bonds_made": "4 Ga–O and 3 Zn–O"}, "saddle": {"its_unstable_mode_moves_most": "Cl", "its_anions": [{"atom": "Cl", "its_metals_(and_how_many_O_each_has)": "Ga at 2.35 Å (4 O), Zn at 2.56 Å (4 O), Zn at 2.64 Å (3 O)", "Bader_charge_e": -0.67}], "atoms_within_3.5_Å_of_the_moving_Cl_xyz": "Cl 0.00 0.00 0.00; Ga 1.17 -1.09 -1.73; Zn -1.95 -1.01 -1.32; Zn 0.09 2.31 -1.27; O 1.09 2.53 0.47; O -2.56 -1.00 0.54; O 2.38 0.41 -1.57; O -1.24 1.22 2.32; O -0.46 -1.78 -2.28; Zn 2.69 1.24 0.12; Ga -2.26 -0.30 2.19; Ga 0.24 2.32 2.14; O 2.00 -2.48 -0.86; O 2.96 0.09 1.62; Zn 1.70 -0.17 2.97; O -0.10 1.67 -3.06", "imaginary_wavenumber_cm⁻¹": 62}, "end": {"it_is": "a chloride ion", "its_anions": [{"atom": "Cl", "its_metals_(and_how_many_O_each_has)": "Zn at 2.21 Å (4 O), Zn at 2.29 Å (3 O)", "Bader_charge_e": -0.61}]}, "end_over_the_start_eV": {"r²SCAN": 1.77, "HSE06": 1.8, "DD-PBE0": 1.78, "HISS": 1.79, "HSE06, relaxed": 1.79}, "barrier_eV": {"r²SCAN": 2.22, "HSE06": 2.28, "DD-PBE0": 2.26, "HISS": 2.31, "HSE06, relaxed": 2.27}, "barrier's_range_across_methods": {"eV": 0.08, "percent_of_their_mean": 4}, "zero-point_change_eV": 0.01, "rates": {"100 °C": {"prefactor_THz": 4.3, "log10_of_the_rate_per_second": {"r²SCAN": -17.4, "HSE06": -18.1, "DD-PBE0": -17.9, "HISS": -18.5, "HSE06, relaxed": -18.0}, "range_in_decades": 1.1}, "250 °C": {"prefactor_THz": 4.8, "log10_of_the_rate_per_second": {"r²SCAN": -8.7, "HSE06": -9.2, "DD-PBE0": -9.1, "HISS": -9.6, "HSE06, relaxed": -9.2}, "range_in_decades": 0.8}, "400 °C": {"prefactor_THz": 5.0, "log10_of_the_rate_per_second": {"r²SCAN": -4.0, "HSE06": -4.3, "DD-PBE0": -4.3, "HISS": -4.6, "HSE06, relaxed": -4.3}, "range_in_decades": 0.6}}, "notes": ["Much of the cell rearranges on the way, so its barrier and prefactor may depend strongly on the cell's size."]}], "barriers_of_the_other_hops_that_were_found,_in_r²SCAN_at_the_lower_cutoff_eV": [3.02], "notes": ["While its hops were searched, it settled 0.10 eV under the first search's lowest form, in r²SCAN, and they start from there.", "r²SCAN's search also met a minimum 0.14 eV under the start, with the defect 4.0 Å away and 14 of the atoms moved by over 0.5 Å. That may be a gain of the film's own."]}], "note_on_the_runs": "A run of rough relaxations has up to four, with the time of all and the steps of the longest.", "run_times": ["rough r²SCAN relaxations of a search, in our DFT code, 10 runs (162 atoms): 309 to 1,120 s each on 4 vCPUs (AMD EPYC, AMD EPYC 9755, Intel Xeon).", "rough r²SCAN bands, with their saddles and descents, in our DFT code, 28 runs (162 atoms): 130 to 2,274 s each on 4 vCPUs (AMD EPYC, AMD EPYC 9755, Intel Xeon).", "r²SCAN saddle search and single point, in our DFT code (162 atoms): 281 s on 8 vCPUs (AMD EPYC 9755).", "single points in HSE06, DD-PBE0, HISS, with the search for lower states, in our DFT code, 2 runs (162 atoms): 37 to 38 s each on one H100.", "HSE06 saddle search and single point, in our DFT code (162 atoms): 25 s on one H100.", "r²SCAN relaxation and single point, in our DFT code (162 atoms): 227 s on 8 vCPUs (AMD EPYC 9755).", "HSE06 relaxation and single point, in our DFT code (162 atoms): 21 s on one H100.", "the whole cell's rough r²SCAN force constants, by finite differences, in our DFT code, 2 runs (162 atoms): 156 to 182 s each on one H100."]}